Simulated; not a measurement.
{"series": "Thermal ALD on CoAl(110) from CoCp(CO)2", "what_changes": "the co-reactant", "about": "These values are gathered from the members' own records, and the series may have further members that aren't given here. A pair of members is compared in the methods that have both. The methods disagree on it if two put it in opposite orders, each by more than any stated margin, and it's otherwise too close to tell if one is within that margin. Signs are counted likewise. A percentage is null where the mean size is within the margin. Agreement between methods doesn't show that they're right.", "quantities": [{"quantity": "the lowest temperature at which the film grows, limited or not, in K", "methods_and_checks": ["Our own mean-field simulations of thermal ALD on one face of the film, every 25 °C from 50 to 650 °C, with rate constants from plane-wave DFT: rev-vdW-DF2's structures and vibrations, and each functional's single points. Doses are 10 Pa of the precursor for 2 s and 100 Pa of each co-reactant for 10 s. optB88-vdW is close kin to rev-vdW-DF2, and RPBE has no dispersion, which can give a molecule a false barrier to landing. The model has only the film's own surface and buries free carbon only where a quantity says so, so it can miss the decomposition that ends a real window. It assumes that by-products never return, so that an uphill cycle can run, that a dose of Si or B limits itself, and that just one layer of a compound film can react in a cycle, and mixes freely. It also assumes that H and a co-reactant's own species don't crowd the precursor's, though in DFT's layers they do. Many windows rest on that, so a note gives rev-vdW-DF2's value with shared crowding where it differs. Each cycle has its own list of steps, whose choice can change a carbon-bearing precursor's growth hundreds of times, and decide whether there is any. A full layer can jam, since a step's products need their whole size in it, which can give a false lack of growth. Growth can be very sensitive to those sizes: making one residue 7% smaller cut one cycle's a hundredfold, and giving fragments that differ only in H their own sizes, in place of one, moved some onsets by over 200 K, in several functionals alike. Growth counts as the film's where it's near its composition, the precursor doesn't go on depositing with its residues, and no one foreign solid stays favoured, with over one atom a nm² of its foreign elements on the face, through all the doses (in unlimited growth, the precursor's) of the last cycle, or of most of the last ones where they swing. One usually is after some dose, so a real film may be impure. Growth doesn't count as self-limited where a longer dose of the precursor, or of a co-reactant with Al or Zn, was found to raise the deposit steeply, to several layers. All four functionals put every checked deposition from a halide, a carbonyl or RuO4 too far uphill, by about half of its enthalpy's mean size, so a lack of growth, or etching, may be false even where they agree. This model missed our pass mark against published processes (70% of each outcome right, and temperatures within 50 K, better than guessing their median and 75% in order). So did an earlier version, whose cases guided its changes. It ran at its own doses, on flat faces, and is fitted to no case, but wasn't built blind to any. Growth counted, self-limited or not, at any temperature that the paper tried, unless one foreign solid stayed favoured. The figures are rev-vdW-DF2's. Its new cases are too few for a pass. Of 6 processes that grew the metal, it grew it in 3, but all of those are just old cases with one more dose. In 6 that grew an oxide or a nitride, it grew no metal, but nothing else either. For 7 precursors, its temperatures of decomposition were a mean 219 K from the published ones (42% of the absolute temperature; +162 K with its sign), or 120 K (23%; +40 K) if their carbon can become graphite, against 85 K for guessing their median. Many of the published ones are only upper bounds, and one is disputed. On the old cases, which are no test of the changes, it grew the metal in 19 of the 24 that did (RPBE in 4, and rev-vdW-DF2 in 2 if every adsorbate crowds every other), and wrongly in 3 of the 11 that didn't. It was off by 78 K (16%; +58 K) in 18 lowest reported temperatures of growth, against 47 K for guessing, and by 267 K (50%; +255 K) in 8 of decomposition, or 126 K (24%; +37 K) with graphite, against 86 K. Temperatures outside 50 to 650 °C count as those ends, and without graphite 9 of the 15 precursors didn't decompose below 650 °C. Most of the processes that grew the metal burn the ligands of Ru, Rh or Ir, and none confirms the model's growth from a chloride, or of a silicide or an aluminide. The model also missed our pass mark on published processes for Co, Cu, Ni, Pt, W and four nitrides, with no silicide or aluminide among them. They were listed beforehand, but the model was then changed after runs on closely related cycles, and a few weren't calculated. In rev-vdW-DF2 it grew the metal in 13 of 15 that did (7 if every adsorbate crowds every other, and 4 in RPBE), though two of those were only a Cu precursor's own decomposition. The count stayed at 13 until more of nitrogen's steps were added, which made it 14, but that came after these results had been seen, so the gain is no test. It grew the metal in just 2 of 12 more that had been set aside as poorer tests. It grew a conducting nitride in 2 of 10 that did, and only from 450 °C. Of 28 that gave an oxide, another nitride or nothing, it wrongly grew the conductor in 11 (4 with that crowding), and nothing in 14. With O₂ or O₃ as the only co-reactant, all 12 processes of Co, Cu, Ni and W really gave oxides, but it gave the metal in 7. It was off by a mean 122 K (23% of the absolute temperature; +89 K with its sign) in 11 lowest reported temperatures of growth, most of all on the nitrides, against 79 K for guessing their median. In 11 temperatures of decomposition, many only bounds and none on Cu or Ni, it was off by 264 K (51%; +264 K), or 135 K (26%; +84 K) with graphite, against 66 K. Those figures count as 650 °C the 2 that didn't grow below that, and the 7 that didn't decompose (1 with graphite)."], "members": [{"member": "Al(C2H5)3", "note": "None up to 923 K in rev-vdW-DF2, r²SCAN+rVV10, optB88-vdW and RPBE. The precursor's carbon has no sink in the model's main runs, so any that stays shuts the face, and limits the growth by assumption. A lack of deposition by the precursor alone, or a window's upper end, is therefore no sign that it's stable. In the other limit, if its carbon can also become graphite with no barrier, which may be too easy, the precursor alone first goes on depositing at 350 °C in rev-vdW-DF2. Only bare C atoms and chains become graphite, so any other fragments can jam the face, and delay that by over 100 K."}, {"member": "Al(CH3)2Cl and then H2", "note": "None up to 923 K in RPBE. With shared crowding, none. The cycles already deposit from 598 K in rev-vdW-DF2 (solid C), 648 K in optB88-vdW (solid C) and 673 K in RPBE (solid C), and only the favouring of that solid keeps this from counting. How much of it would form wasn't calculated. The precursor's carbon has no sink in the model's main runs, so any that stays shuts the face, and limits the growth by assumption. A lack of deposition by the precursor alone, or a window's upper end, is therefore no sign that it's stable. In the other limit, if its carbon can also become graphite with no barrier, which may be too easy, the precursor alone first goes on depositing at 350 °C in rev-vdW-DF2. Only bare C atoms and chains become graphite, so any other fragments can jam the face, and delay that by over 100 K. At 325 °C in r²SCAN+rVV10, where no growth is given, Co starts to deposit within 200 more cycles, though perhaps not as the pure film. A functional was run so long at one temperature at most, so growth may start late at others too. At 375 °C in rev-vdW-DF2; 350 °C in r²SCAN+rVV10; 400 °C in optB88-vdW the cycles don't settle, but swing, and their mean is given. Such swings need the model's uniform layer, and may not be real.", "rev-vdW-DF2": 748.0, "r²SCAN+rVV10": 623.0, "optB88-vdW": 773.0}, {"member": "Al(CH3)3", "note": "None up to 923 K in rev-vdW-DF2, r²SCAN+rVV10, optB88-vdW and RPBE. The precursor's carbon has no sink in the model's main runs, so any that stays shuts the face, and limits the growth by assumption. A lack of deposition by the precursor alone, or a window's upper end, is therefore no sign that it's stable. In the other limit, if its carbon can also become graphite with no barrier, which may be too easy, the precursor alone first goes on depositing at 350 °C in rev-vdW-DF2. Only bare C atoms and chains become graphite, so any other fragments can jam the face, and delay that by over 100 K."}, {"member": "Al(CH3)3 and then H2", "note": "None up to 923 K in rev-vdW-DF2 and RPBE. The cycles already deposit from 673 K in rev-vdW-DF2 (solid C), 723 K in optB88-vdW (solid C) and 723 K in RPBE (solid C), and only the favouring of that solid keeps this from counting. How much of it would form wasn't calculated. The precursor's carbon has no sink in the model's main runs, so any that stays shuts the face, and limits the growth by assumption. A lack of deposition by the precursor alone, or a window's upper end, is therefore no sign that it's stable. In the other limit, if its carbon can also become graphite with no barrier, which may be too easy, the precursor alone first goes on depositing at 350 °C in rev-vdW-DF2. Only bare C atoms and chains become graphite, so any other fragments can jam the face, and delay that by over 100 K. At 325 °C in r²SCAN+rVV10, where no growth is given, Co starts to deposit within 200 more cycles, though perhaps not as the pure film. A functional was run so long at one temperature at most, so growth may start late at others too. At 375 °C in rev-vdW-DF2; 400 °C in optB88-vdW the cycles don't settle, but swing, and their mean is given. Such swings need the model's uniform layer, and may not be real. In rev-vdW-DF2 at 375 °C a dose converts or removes nearly all of the main solid in the one layer within reach, so with a deeper reach it might go on.", "r²SCAN+rVV10": 698.0, "optB88-vdW": 773.0}, {"member": "Al(CH3CH(CH2)CH3)3", "note": "None up to 923 K in rev-vdW-DF2, r²SCAN+rVV10, optB88-vdW and RPBE. The precursor's carbon has no sink in the model's main runs, so any that stays shuts the face, and limits the growth by assumption. A lack of deposition by the precursor alone, or a window's upper end, is therefore no sign that it's stable. In the other limit, if its carbon can also become graphite with no barrier, which may be too easy, the precursor alone first goes on depositing at 350 °C in rev-vdW-DF2. Only bare C atoms and chains become graphite, so any other fragments can jam the face, and delay that by over 100 K."}, {"member": "Al(N(CH3)2)3 and then H2", "note": "None up to 923 K in rev-vdW-DF2, optB88-vdW and RPBE. The cycles already deposit from 648 K in rev-vdW-DF2 (solid C), 623 K in r²SCAN+rVV10 (solid AlN) and 673 K in optB88-vdW (solid C), and only the favouring of that solid keeps this from counting. How much of it would form wasn't calculated. The precursor's carbon has no sink in the model's main runs, so any that stays shuts the face, and limits the growth by assumption. A lack of deposition by the precursor alone, or a window's upper end, is therefore no sign that it's stable. In the other limit, if its carbon can also become graphite with no barrier, which may be too easy, the precursor alone first goes on depositing at 350 °C in rev-vdW-DF2. Only bare C atoms and chains become graphite, so any other fragments can jam the face, and delay that by over 100 K. At 325 °C in r²SCAN+rVV10; 400 °C in optB88-vdW the cycles don't settle, but swing, and their mean is given. Such swings need the model's uniform layer, and may not be real. In rev-vdW-DF2 at 350 °C a dose converts or removes nearly all of the main solid in the one layer within reach, so with a deeper reach it might go on.", "r²SCAN+rVV10": 648.0}, {"member": "AlCl3 and then H2", "note": "None up to 923 K in rev-vdW-DF2, r²SCAN+rVV10, optB88-vdW and RPBE. The precursor's carbon has no sink in the model's main runs, so any that stays shuts the face, and limits the growth by assumption. A lack of deposition by the precursor alone, or a window's upper end, is therefore no sign that it's stable. In the other limit, if its carbon can also become graphite with no barrier, which may be too easy, the precursor alone first goes on depositing at 350 °C in rev-vdW-DF2. Only bare C atoms and chains become graphite, so any other fragments can jam the face, and delay that by over 100 K. At 325 °C in r²SCAN+rVV10; 400 °C in optB88-vdW the cycles don't settle, but swing, and their mean is given. Such swings need the model's uniform layer, and may not be real."}, {"member": "AlH(CH3)2", "note": "None up to 923 K in rev-vdW-DF2, r²SCAN+rVV10, optB88-vdW and RPBE. The precursor's carbon has no sink in the model's main runs, so any that stays shuts the face, and limits the growth by assumption. A lack of deposition by the precursor alone, or a window's upper end, is therefore no sign that it's stable. In the other limit, if its carbon can also become graphite with no barrier, which may be too easy, the precursor alone first goes on depositing at 350 °C in rev-vdW-DF2. Only bare C atoms and chains become graphite, so any other fragments can jam the face, and delay that by over 100 K."}, {"member": "AlH3(N(CH3)3)", "note": "None up to 923 K in rev-vdW-DF2, r²SCAN+rVV10, optB88-vdW and RPBE. The precursor's carbon has no sink in the model's main runs, so any that stays shuts the face, and limits the growth by assumption. A lack of deposition by the precursor alone, or a window's upper end, is therefore no sign that it's stable. In the other limit, if its carbon can also become graphite with no barrier, which may be too easy, the precursor alone first goes on depositing at 350 °C in rev-vdW-DF2. Only bare C atoms and chains become graphite, so any other fragments can jam the face, and delay that by over 100 K. At 375 °C in rev-vdW-DF2; 400 °C in optB88-vdW the cycles don't settle, but swing, and their mean is given. Such swings need the model's uniform layer, and may not be real."}, {"member": "AlI3 and then H2", "note": "With shared crowding, none. The cycles already deposit from 623 K in rev-vdW-DF2 (solid C) and 648 K in optB88-vdW (solid C), and only the favouring of that solid keeps this from counting. How much of it would form wasn't calculated. The precursor's carbon has no sink in the model's main runs, so any that stays shuts the face, and limits the growth by assumption. A lack of deposition by the precursor alone, or a window's upper end, is therefore no sign that it's stable. In the other limit, if its carbon can also become graphite with no barrier, which may be too easy, the precursor alone first goes on depositing at 350 °C in rev-vdW-DF2. Only bare C atoms and chains become graphite, so any other fragments can jam the face, and delay that by over 100 K. At 325 °C in r²SCAN+rVV10; 400 °C in optB88-vdW the cycles don't settle, but swing, and their mean is given. Such swings need the model's uniform layer, and may not be real.", "rev-vdW-DF2": 748.0, "r²SCAN+rVV10": 773.0, "optB88-vdW": 773.0, "RPBE": 648.0}], "agreement": {"margin": 25.0, "all methods but RPBE": {"on_each_member's_sign": {"agree": 3, "disagree": 0}, "on_each_pair's_order": {"agree": 0, "disagree": 0, "too_close_to_tell": 3}}, "all methods": {"on_each_member's_sign": {"agree": 3, "disagree": 0}, "on_each_pair's_order": {"agree": 0, "disagree": 0, "too_close_to_tell": 3}}, "optB88-vdW against r²SCAN+rVV10": {"on_each_member's_sign": {"agree": 3, "disagree": 0}, "on_each_pair's_order": {"agree": 0, "disagree": 0, "too_close_to_tell": 3}, "mean_difference": 75.0, "mean_absolute_difference_as_percent_of_the_mean_size": 10.7, "mean_absolute_difference_in_changes_between_members_as_percent_of_their_mean_size": 100.0}, "rev-vdW-DF2 against r²SCAN+rVV10": {"on_each_member's_sign": {"agree": 2, "disagree": 0}, "on_each_pair's_order": {"agree": 0, "disagree": 0, "too_close_to_tell": 1}, "mean_absolute_difference_as_percent_of_the_mean_size": 10.7, "mean_absolute_difference_in_changes_between_members_as_percent_of_their_mean_size": 100.0}}}, {"quantity": "the width of the film's window of self-limited growth up to 400 °C, in K (25 for each temperature in it)", "methods_and_checks": ["Our own mean-field simulations of thermal ALD on one face of the film, every 25 °C from 50 to 650 °C, with rate constants from plane-wave DFT: rev-vdW-DF2's structures and vibrations, and each functional's single points. Doses are 10 Pa of the precursor for 2 s and 100 Pa of each co-reactant for 10 s. optB88-vdW is close kin to rev-vdW-DF2, and RPBE has no dispersion, which can give a molecule a false barrier to landing. The model has only the film's own surface and buries free carbon only where a quantity says so, so it can miss the decomposition that ends a real window. It assumes that by-products never return, so that an uphill cycle can run, that a dose of Si or B limits itself, and that just one layer of a compound film can react in a cycle, and mixes freely. It also assumes that H and a co-reactant's own species don't crowd the precursor's, though in DFT's layers they do. Many windows rest on that, so a note gives rev-vdW-DF2's value with shared crowding where it differs. Each cycle has its own list of steps, whose choice can change a carbon-bearing precursor's growth hundreds of times, and decide whether there is any. A full layer can jam, since a step's products need their whole size in it, which can give a false lack of growth. Growth can be very sensitive to those sizes: making one residue 7% smaller cut one cycle's a hundredfold, and giving fragments that differ only in H their own sizes, in place of one, moved some onsets by over 200 K, in several functionals alike. Growth counts as the film's where it's near its composition, the precursor doesn't go on depositing with its residues, and no one foreign solid stays favoured, with over one atom a nm² of its foreign elements on the face, through all the doses (in unlimited growth, the precursor's) of the last cycle, or of most of the last ones where they swing. One usually is after some dose, so a real film may be impure. Growth doesn't count as self-limited where a longer dose of the precursor, or of a co-reactant with Al or Zn, was found to raise the deposit steeply, to several layers. All four functionals put every checked deposition from a halide, a carbonyl or RuO4 too far uphill, by about half of its enthalpy's mean size, so a lack of growth, or etching, may be false even where they agree. This model missed our pass mark against published processes (70% of each outcome right, and temperatures within 50 K, better than guessing their median and 75% in order). So did an earlier version, whose cases guided its changes. It ran at its own doses, on flat faces, and is fitted to no case, but wasn't built blind to any. Growth counted, self-limited or not, at any temperature that the paper tried, unless one foreign solid stayed favoured. The figures are rev-vdW-DF2's. Its new cases are too few for a pass. Of 6 processes that grew the metal, it grew it in 3, but all of those are just old cases with one more dose. In 6 that grew an oxide or a nitride, it grew no metal, but nothing else either. For 7 precursors, its temperatures of decomposition were a mean 219 K from the published ones (42% of the absolute temperature; +162 K with its sign), or 120 K (23%; +40 K) if their carbon can become graphite, against 85 K for guessing their median. Many of the published ones are only upper bounds, and one is disputed. On the old cases, which are no test of the changes, it grew the metal in 19 of the 24 that did (RPBE in 4, and rev-vdW-DF2 in 2 if every adsorbate crowds every other), and wrongly in 3 of the 11 that didn't. It was off by 78 K (16%; +58 K) in 18 lowest reported temperatures of growth, against 47 K for guessing, and by 267 K (50%; +255 K) in 8 of decomposition, or 126 K (24%; +37 K) with graphite, against 86 K. Temperatures outside 50 to 650 °C count as those ends, and without graphite 9 of the 15 precursors didn't decompose below 650 °C. Most of the processes that grew the metal burn the ligands of Ru, Rh or Ir, and none confirms the model's growth from a chloride, or of a silicide or an aluminide. The model also missed our pass mark on published processes for Co, Cu, Ni, Pt, W and four nitrides, with no silicide or aluminide among them. They were listed beforehand, but the model was then changed after runs on closely related cycles, and a few weren't calculated. In rev-vdW-DF2 it grew the metal in 13 of 15 that did (7 if every adsorbate crowds every other, and 4 in RPBE), though two of those were only a Cu precursor's own decomposition. The count stayed at 13 until more of nitrogen's steps were added, which made it 14, but that came after these results had been seen, so the gain is no test. It grew the metal in just 2 of 12 more that had been set aside as poorer tests. It grew a conducting nitride in 2 of 10 that did, and only from 450 °C. Of 28 that gave an oxide, another nitride or nothing, it wrongly grew the conductor in 11 (4 with that crowding), and nothing in 14. With O₂ or O₃ as the only co-reactant, all 12 processes of Co, Cu, Ni and W really gave oxides, but it gave the metal in 7. It was off by a mean 122 K (23% of the absolute temperature; +89 K with its sign) in 11 lowest reported temperatures of growth, most of all on the nitrides, against 79 K for guessing their median. In 11 temperatures of decomposition, many only bounds and none on Cu or Ni, it was off by 264 K (51%; +264 K), or 135 K (26%; +84 K) with graphite, against 66 K. Those figures count as 650 °C the 2 that didn't grow below that, and the 7 that didn't decompose (1 with graphite)."], "members": [{"member": "Al(C2H5)3", "note": "The precursor's carbon has no sink in the model's main runs, so any that stays shuts the face, and limits the growth by assumption. A lack of deposition by the precursor alone, or a window's upper end, is therefore no sign that it's stable. In the other limit, if its carbon can also become graphite with no barrier, which may be too easy, the precursor alone first goes on depositing at 350 °C in rev-vdW-DF2. Only bare C atoms and chains become graphite, so any other fragments can jam the face, and delay that by over 100 K.", "rev-vdW-DF2": 0.0, "r²SCAN+rVV10": 0.0, "optB88-vdW": 0.0, "RPBE": 0.0}, {"member": "Al(CH3)2Cl and then H2", "note": "The precursor's carbon has no sink in the model's main runs, so any that stays shuts the face, and limits the growth by assumption. A lack of deposition by the precursor alone, or a window's upper end, is therefore no sign that it's stable. In the other limit, if its carbon can also become graphite with no barrier, which may be too easy, the precursor alone first goes on depositing at 350 °C in rev-vdW-DF2. Only bare C atoms and chains become graphite, so any other fragments can jam the face, and delay that by over 100 K. At 325 °C in r²SCAN+rVV10, where no growth is given, Co starts to deposit within 200 more cycles, though perhaps not as the pure film. A functional was run so long at one temperature at most, so growth may start late at others too. At 375 °C in rev-vdW-DF2; 350 °C in r²SCAN+rVV10; 400 °C in optB88-vdW the cycles don't settle, but swing, and their mean is given. Such swings need the model's uniform layer, and may not be real.", "rev-vdW-DF2": 0.0, "optB88-vdW": 0.0, "RPBE": 0.0}, {"member": "Al(CH3)3", "note": "The precursor's carbon has no sink in the model's main runs, so any that stays shuts the face, and limits the growth by assumption. A lack of deposition by the precursor alone, or a window's upper end, is therefore no sign that it's stable. In the other limit, if its carbon can also become graphite with no barrier, which may be too easy, the precursor alone first goes on depositing at 350 °C in rev-vdW-DF2. Only bare C atoms and chains become graphite, so any other fragments can jam the face, and delay that by over 100 K.", "rev-vdW-DF2": 0.0, "r²SCAN+rVV10": 0.0, "optB88-vdW": 0.0, "RPBE": 0.0}, {"member": "Al(CH3)3 and then H2", "note": "The precursor's carbon has no sink in the model's main runs, so any that stays shuts the face, and limits the growth by assumption. A lack of deposition by the precursor alone, or a window's upper end, is therefore no sign that it's stable. In the other limit, if its carbon can also become graphite with no barrier, which may be too easy, the precursor alone first goes on depositing at 350 °C in rev-vdW-DF2. Only bare C atoms and chains become graphite, so any other fragments can jam the face, and delay that by over 100 K. At 325 °C in r²SCAN+rVV10, where no growth is given, Co starts to deposit within 200 more cycles, though perhaps not as the pure film. A functional was run so long at one temperature at most, so growth may start late at others too. At 375 °C in rev-vdW-DF2; 400 °C in optB88-vdW the cycles don't settle, but swing, and their mean is given. Such swings need the model's uniform layer, and may not be real. In rev-vdW-DF2 at 375 °C a dose converts or removes nearly all of the main solid in the one layer within reach, so with a deeper reach it might go on.", "rev-vdW-DF2": 0.0, "r²SCAN+rVV10": 0.0, "optB88-vdW": 0.0, "RPBE": 0.0}, {"member": "Al(CH3CH(CH2)CH3)3", "note": "The precursor's carbon has no sink in the model's main runs, so any that stays shuts the face, and limits the growth by assumption. A lack of deposition by the precursor alone, or a window's upper end, is therefore no sign that it's stable. In the other limit, if its carbon can also become graphite with no barrier, which may be too easy, the precursor alone first goes on depositing at 350 °C in rev-vdW-DF2. Only bare C atoms and chains become graphite, so any other fragments can jam the face, and delay that by over 100 K.", "rev-vdW-DF2": 0.0, "r²SCAN+rVV10": 0.0, "optB88-vdW": 0.0, "RPBE": 0.0}, {"member": "Al(N(CH3)2)3 and then H2", "note": "The precursor's carbon has no sink in the model's main runs, so any that stays shuts the face, and limits the growth by assumption. A lack of deposition by the precursor alone, or a window's upper end, is therefore no sign that it's stable. In the other limit, if its carbon can also become graphite with no barrier, which may be too easy, the precursor alone first goes on depositing at 350 °C in rev-vdW-DF2. Only bare C atoms and chains become graphite, so any other fragments can jam the face, and delay that by over 100 K. At 325 °C in r²SCAN+rVV10; 400 °C in optB88-vdW the cycles don't settle, but swing, and their mean is given. Such swings need the model's uniform layer, and may not be real. In rev-vdW-DF2 at 350 °C a dose converts or removes nearly all of the main solid in the one layer within reach, so with a deeper reach it might go on.", "rev-vdW-DF2": 0.0, "r²SCAN+rVV10": 25.0, "optB88-vdW": 0.0, "RPBE": 0.0}, {"member": "AlCl3 and then H2", "note": "The precursor's carbon has no sink in the model's main runs, so any that stays shuts the face, and limits the growth by assumption. A lack of deposition by the precursor alone, or a window's upper end, is therefore no sign that it's stable. In the other limit, if its carbon can also become graphite with no barrier, which may be too easy, the precursor alone first goes on depositing at 350 °C in rev-vdW-DF2. Only bare C atoms and chains become graphite, so any other fragments can jam the face, and delay that by over 100 K. At 325 °C in r²SCAN+rVV10; 400 °C in optB88-vdW the cycles don't settle, but swing, and their mean is given. Such swings need the model's uniform layer, and may not be real.", "rev-vdW-DF2": 0.0, "r²SCAN+rVV10": 0.0, "optB88-vdW": 0.0, "RPBE": 0.0}, {"member": "AlH(CH3)2", "note": "The precursor's carbon has no sink in the model's main runs, so any that stays shuts the face, and limits the growth by assumption. A lack of deposition by the precursor alone, or a window's upper end, is therefore no sign that it's stable. In the other limit, if its carbon can also become graphite with no barrier, which may be too easy, the precursor alone first goes on depositing at 350 °C in rev-vdW-DF2. Only bare C atoms and chains become graphite, so any other fragments can jam the face, and delay that by over 100 K.", "rev-vdW-DF2": 0.0, "r²SCAN+rVV10": 0.0, "optB88-vdW": 0.0, "RPBE": 0.0}, {"member": "AlH3(N(CH3)3)", "note": "The precursor's carbon has no sink in the model's main runs, so any that stays shuts the face, and limits the growth by assumption. A lack of deposition by the precursor alone, or a window's upper end, is therefore no sign that it's stable. In the other limit, if its carbon can also become graphite with no barrier, which may be too easy, the precursor alone first goes on depositing at 350 °C in rev-vdW-DF2. Only bare C atoms and chains become graphite, so any other fragments can jam the face, and delay that by over 100 K. At 375 °C in rev-vdW-DF2; 400 °C in optB88-vdW the cycles don't settle, but swing, and their mean is given. Such swings need the model's uniform layer, and may not be real.", "rev-vdW-DF2": 0.0, "r²SCAN+rVV10": 0.0, "optB88-vdW": 0.0, "RPBE": 0.0}, {"member": "AlI3 and then H2", "note": "The precursor's carbon has no sink in the model's main runs, so any that stays shuts the face, and limits the growth by assumption. A lack of deposition by the precursor alone, or a window's upper end, is therefore no sign that it's stable. In the other limit, if its carbon can also become graphite with no barrier, which may be too easy, the precursor alone first goes on depositing at 350 °C in rev-vdW-DF2. Only bare C atoms and chains become graphite, so any other fragments can jam the face, and delay that by over 100 K. At 325 °C in r²SCAN+rVV10; 400 °C in optB88-vdW the cycles don't settle, but swing, and their mean is given. Such swings need the model's uniform layer, and may not be real.", "rev-vdW-DF2": 0.0, "r²SCAN+rVV10": 0.0, "optB88-vdW": 0.0}]}]}